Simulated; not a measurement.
{"formula": "Ta5AlGe2", "space_group": "I4/mcm", "property": "orbital make-up of the electronic states", "method": {"name": "r²SCAN, with Löwdin's projections of the states", "program": "our DFT code", "known_error": "In our tests on 61 crystals, our DFT code and VASP agreed within 0.05 eV on a centre and 1 point on a share nine times in ten, but another choice of orbitals often changes a share by 10 to 60% of itself, and typically moves a centre by 0.1 eV, or by 0.3 for an early metal's d and 0.7 for a metal's p."}, "notes": ["Our DFT code projects the states on free atoms' orbitals, made orthogonal by Löwdin's method, and our own script averages over energy, so counts and shares are approximate.", "A shell's centre is the mean energy of the middle 80% of its filled states, over all its element's atoms, and its marks are the means around their 10% and 90% points. Its count includes its share of the bonds, so a formally empty shell has one too.", "Energies are from the Fermi level, and states are counted down to −17 eV. A shell may have gaps between its marks, so its centre is a mean and needn't be a level. Weight in a distant band can pull a mark far out, and the centre too.", "Densities of states are of both spins, and are converged to about 5%, except beside narrow peaks and in dips. Those at the Fermi level are averaged over about 0.1 eV, so beside a steep edge they take in its tail.", "The rest of the states lies in shells that aren't named, such as most elements' outer s, or in no orbital, as between the atoms. Most metals' empty p shells aren't projected on, so their neighbours' counts and shares take in part of that weight.", "These states are calculated without spin–orbit coupling, which would split Ta 5d."], "structure": {"cell": {"a": 6.665, "c": 12.024}, "sites": [["Ta", "4c", 0, 0, 0], ["Ta", "16l", 0.1626, 0.6626, 0.1526], ["Al", "4a", 0, 0, 0.25], ["Ge", "8h", 0.3653, 0.8653, 0]], "relaxed_in": "r²SCAN", "starting_structure": "a guess, made by putting other elements into another crystal's structure, and relaxing or resizing it with learned potentials"}, "values": {"filled_shells": {"Ta 5d": {"electrons_per_atom": 4.1, "centre_eV": -2.47, "lower_mark_eV": -5.9, "upper_mark_eV": -0.9}, "Al 3p": {"electrons_per_atom": 2.4, "centre_eV": -2.98, "lower_mark_eV": -5.9, "upper_mark_eV": -1.4}, "Ge 4s": {"electrons_per_atom": 1.2, "centre_eV": -10.14, "lower_mark_eV": -12.1, "upper_mark_eV": -5.3}, "Ge 4p": {"electrons_per_atom": 2.9, "centre_eV": -4.33, "lower_mark_eV": -7.6, "upper_mark_eV": -1.9}}, "states_at_the_fermi_level_per_eV_per_atom": 0.18, "mean_states_per_eV_per_atom_in_ranges_from_the_fermi_level": {"−1.5 to 0 eV": 0.53, "−0.3 to 0 eV": 0.18, "0 to 0.3 eV": 0.25, "0 to 1.5 eV": 0.46}, "shares_at_the_fermi_level_percent": {"Ta 5d": 88, "Ge 4p": 6, "Al 3p": 2, "the rest": 4}, "states_at_the_fermi_level_per_eV_per_atom_of_its_element": {"Ta 5d": 0.25, "Al 3p": 0.029, "Ge 4s": 0.002, "Ge 4p": 0.045}}, "ground_state": {"method": "r²SCAN", "program": "our DFT code", "energy_above_hull_meV_per_atom": 0, "magnetic_order": "none"}, "notes_on_the_results": {"notes": ["Within 1.5 eV of the Fermi level the density of states, per eV and atom and averaged over about 0.1 eV, is highest (1.21) at the lower end of that range. Within 1.5 eV of the Fermi level it is lowest (0.14) at −0.05 eV.", "The remaining notes are on the crystal's structure and ground state.", "Spin–orbit coupling takes the ground state's density of states at the Fermi level from 0.18 to 0.11 per eV per atom."]}, "run_times": {"this_property": ["Our DFT code, r²SCAN single point with density of states (16 atoms, 6×6×6 k-mesh, 11×11×11 k-mesh for the density of states): 23 s on 16 vCPUs (AMD EPYC)."]}}